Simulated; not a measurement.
{"series": "Ir clusters on bare rutile TiO₂(110)", "what_changes": "the number of atoms", "about": "These values are gathered from the members' own records, and the series may have further members that aren't given here. A pair of members is compared in the methods that have both. The methods disagree on it if two put it in opposite orders, each by more than any stated margin, and it's otherwise too close to tell if one is within that margin. Signs are counted likewise. A percentage is null where the mean size is within the margin. Agreement between methods doesn't show that they're right.", "quantities": [{"quantity": "heaped less flat, for the whole cluster (positive if flat is lower), in eV", "methods_and_checks": ["Slab DFT in our DFT code, on the lowest flat and heaped clusters that a search with learned potentials and DFT found. Each semilocal method relaxed those, and any hybrid's or VASP's values are single points. A positive binding is a gain. One that breaks or much stretches a bond of the slab counts as reacted, and is used only where no other was found, or where most clusters react. A cluster is heaped if an atom sits on top of others, or stands over 1.2 Å above one and clearly further from the slab, so an upright one counts. Any other is called flat, and can be tilted, puckered or even three-dimensional. Either may be a saddle. This method missed our own marks against measurements. In r²SCAN+rVV10, dimers' binding on metals had a median error of 47% (0.09 eV; always guessing the measured median gives 34%), too strong in 6 of 14, with the right sign in 10 of 11 changes over 0.1 eV. Lone atoms' binding, nearly all on metals, had a median error of 26% (0.53 eV; always guessing the measured median gives 15%), too strong in 21 of 26, with the right sign in 48 of 62 changes over 0.1 eV. Whether the flat cluster of six is the lower gave the observed wetting in 50 of 59 pairs, and wrongly said 'wets' in 9 and 'does not wet' in 0, while guessing that metals alone are wetted gets 50. No nitride, silica or passivated face was among these. The search can miss a form's lowest cluster, and the slab, its mesh or a sheet's cell can be too small. A search of twice the effort from another seed, on 25 random pairs whose surface mostly stays intact, ended over 0.1 eV lower for 8 of 129 structures and as much higher for 1 (by at most 1.2 eV, or 11% of that one's binding against free atoms). It found 6 forms that the first hadn't, and missed 3. With a denser mesh (and a metal one layer thicker) or a wider sheet, the binding per atom of 12 clusters of four against free atoms moved by at most 0.09 eV (2%). Heaped less flat moved by at most 0.11 eV (10% of its mean size), but for one case whose new search missed the lowest heap, by 2.0 eV."], "members": [{"member": "2 atoms", "r²SCAN+rVV10": 1.41, "PBEsol": 1.72, "rev-vdW-DF2": 1.28, "HSE06+D3(BJ)": 1.43}, {"member": "3 atoms", "r²SCAN+rVV10": -0.03, "PBEsol": 0.19, "rev-vdW-DF2": -0.02}, {"member": "4 atoms", "r²SCAN+rVV10": 0.26, "PBEsol": 0.02, "rev-vdW-DF2": 0.17, "HSE06+D3(BJ)": -0.04}, {"member": "5 atoms", "r²SCAN+rVV10": -1.16, "PBEsol": -1.38, "rev-vdW-DF2": -1.17}, {"member": "6 atoms", "note": "Its own record lists doubts.", "r²SCAN+rVV10": -0.66, "PBEsol": -0.61, "rev-vdW-DF2": -0.55, "HSE06+D3(BJ)": -0.64}], "agreement": {"margin": 0.05, "all methods": {"on_each_member's_sign": {"agree": 3, "disagree": 0, "too_close_to_tell": 2}, "on_each_pair's_order": {"agree": 9, "disagree": 1}}, "PBEsol against r²SCAN+rVV10": {"on_each_member's_sign": {"agree": 3, "disagree": 0, "too_close_to_tell": 2}, "on_each_pair's_order": {"agree": 9, "disagree": 1}, "mean_difference": 0.024, "mean_absolute_difference_as_percent_of_the_mean_size": 29.5, "mean_absolute_difference_in_changes_between_members_as_percent_of_their_mean_size": 25.4}, "rev-vdW-DF2 against r²SCAN+rVV10": {"on_each_member's_sign": {"agree": 4, "disagree": 0, "too_close_to_tell": 1}, "on_each_pair's_order": {"agree": 10, "disagree": 0}, "mean_difference": -0.022, "mean_absolute_difference_as_percent_of_the_mean_size": 9.9, "mean_absolute_difference_in_changes_between_members_as_percent_of_their_mean_size": 9.6}, "HSE06+D3(BJ) against r²SCAN+rVV10": {"on_each_member's_sign": {"agree": 2, "disagree": 0, "too_close_to_tell": 1}, "on_each_pair's_order": {"agree": 3, "disagree": 0}, "mean_difference": -0.0867, "mean_absolute_difference_as_percent_of_the_mean_size": 14.6, "mean_absolute_difference_in_changes_between_members_as_percent_of_their_mean_size": 15.5}}}, {"quantity": "binding of the last atom, against a lone adatom, in eV", "methods_and_checks": ["Slab DFT in our DFT code, on the lowest flat and heaped clusters that a search with learned potentials and DFT found. Each semilocal method relaxed those, and any hybrid's or VASP's values are single points. A positive binding is a gain. One that breaks or much stretches a bond of the slab counts as reacted, and is used only where no other was found, or where most clusters react. A cluster is heaped if an atom sits on top of others, or stands over 1.2 Å above one and clearly further from the slab, so an upright one counts. Any other is called flat, and can be tilted, puckered or even three-dimensional. Either may be a saddle. This method missed our own marks against measurements. In r²SCAN+rVV10, dimers' binding on metals had a median error of 47% (0.09 eV; always guessing the measured median gives 34%), too strong in 6 of 14, with the right sign in 10 of 11 changes over 0.1 eV. Lone atoms' binding, nearly all on metals, had a median error of 26% (0.53 eV; always guessing the measured median gives 15%), too strong in 21 of 26, with the right sign in 48 of 62 changes over 0.1 eV. Whether the flat cluster of six is the lower gave the observed wetting in 50 of 59 pairs, and wrongly said 'wets' in 9 and 'does not wet' in 0, while guessing that metals alone are wetted gets 50. No nitride, silica or passivated face was among these. The search can miss a form's lowest cluster, and the slab, its mesh or a sheet's cell can be too small. A search of twice the effort from another seed, on 25 random pairs whose surface mostly stays intact, ended over 0.1 eV lower for 8 of 129 structures and as much higher for 1 (by at most 1.2 eV, or 11% of that one's binding against free atoms). It found 6 forms that the first hadn't, and missed 3. With a denser mesh (and a metal one layer thicker) or a wider sheet, the binding per atom of 12 clusters of four against free atoms moved by at most 0.09 eV (2%). Heaped less flat moved by at most 0.11 eV (10% of its mean size), but for one case whose new search missed the lowest heap, by 2.0 eV."], "members": [{"member": "2 atoms", "r²SCAN+rVV10": 2.63, "HSE06+D3(BJ)": 2.63}, {"member": "3 atoms", "r²SCAN+rVV10": 2.71}, {"member": "4 atoms", "r²SCAN+rVV10": 3.33, "rev-vdW-DF2": 3.56}, {"member": "5 atoms", "r²SCAN+rVV10": 2.92}, {"member": "6 atoms", "note": "Its own record lists doubts.", "r²SCAN+rVV10": 2.98}]}, {"quantity": "energy per atom over the bulk metal, in eV", "methods_and_checks": ["Slab DFT in our DFT code, on the lowest flat and heaped clusters that a search with learned potentials and DFT found. Each semilocal method relaxed those, and any hybrid's or VASP's values are single points. A positive binding is a gain. One that breaks or much stretches a bond of the slab counts as reacted, and is used only where no other was found, or where most clusters react. A cluster is heaped if an atom sits on top of others, or stands over 1.2 Å above one and clearly further from the slab, so an upright one counts. Any other is called flat, and can be tilted, puckered or even three-dimensional. Either may be a saddle. This method missed our own marks against measurements. In r²SCAN+rVV10, dimers' binding on metals had a median error of 47% (0.09 eV; always guessing the measured median gives 34%), too strong in 6 of 14, with the right sign in 10 of 11 changes over 0.1 eV. Lone atoms' binding, nearly all on metals, had a median error of 26% (0.53 eV; always guessing the measured median gives 15%), too strong in 21 of 26, with the right sign in 48 of 62 changes over 0.1 eV. Whether the flat cluster of six is the lower gave the observed wetting in 50 of 59 pairs, and wrongly said 'wets' in 9 and 'does not wet' in 0, while guessing that metals alone are wetted gets 50. No nitride, silica or passivated face was among these. The search can miss a form's lowest cluster, and the slab, its mesh or a sheet's cell can be too small. A search of twice the effort from another seed, on 25 random pairs whose surface mostly stays intact, ended over 0.1 eV lower for 8 of 129 structures and as much higher for 1 (by at most 1.2 eV, or 11% of that one's binding against free atoms). It found 6 forms that the first hadn't, and missed 3. With a denser mesh (and a metal one layer thicker) or a wider sheet, the binding per atom of 12 clusters of four against free atoms moved by at most 0.09 eV (2%). Heaped less flat moved by at most 0.11 eV (10% of its mean size), but for one case whose new search missed the lowest heap, by 2.0 eV."], "members": [{"member": "2 atoms", "r²SCAN+rVV10": 3.59, "PBEsol": 3.66, "rev-vdW-DF2": 3.55}, {"member": "3 atoms", "r²SCAN+rVV10": 3.13, "PBEsol": 3.19, "rev-vdW-DF2": 3.1}, {"member": "4 atoms", "r²SCAN+rVV10": 2.74, "PBEsol": 2.85, "rev-vdW-DF2": 2.65}, {"member": "5 atoms", "r²SCAN+rVV10": 2.59, "PBEsol": 2.63, "rev-vdW-DF2": 2.49}, {"member": "6 atoms", "note": "Its own record lists doubts.", "r²SCAN+rVV10": 2.48, "PBEsol": 2.55, "rev-vdW-DF2": 2.38}], "agreement": {"margin": 0.04, "all methods": {"on_each_member's_sign": {"agree": 5, "disagree": 0}, "on_each_pair's_order": {"agree": 10, "disagree": 0}}, "PBEsol against r²SCAN+rVV10": {"on_each_member's_sign": {"agree": 5, "disagree": 0}, "on_each_pair's_order": {"agree": 10, "disagree": 0}, "mean_difference": 0.07, "mean_absolute_difference_as_percent_of_the_mean_size": 2.4, "mean_absolute_difference_in_changes_between_members_as_percent_of_their_mean_size": 5.4}, "rev-vdW-DF2 against r²SCAN+rVV10": {"on_each_member's_sign": {"agree": 5, "disagree": 0}, "on_each_pair's_order": {"agree": 10, "disagree": 0}, "mean_difference": -0.072, "mean_absolute_difference_as_percent_of_the_mean_size": 2.5, "mean_absolute_difference_in_changes_between_members_as_percent_of_their_mean_size": 7.2}}}]}